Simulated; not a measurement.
{"material": "perovskite SrTiO₃ with 2 Na for Sr and 2 Ta for Ti in 8 formula units, with its cations in a quasi-random order, stress-free", "wanted": "its energy against competing phases", "series": ["perovskite SrTiO₃ with 2 M for Sr and 2 Ta for Ti in 8 formula units, with its cations in a quasi-random order, stress-free: M changes", "perovskite SrTiO₃ with n times 1 Na for Sr and 1 Ta for Ti, with its cations in a quasi-random order, stress-free: the share changes", "perovskite SrTiO₃ with 2 Na for Sr and 2 M for Ti in 8 formula units, with its cations in a quasi-random order, stress-free: M changes", "perovskite SrTiO₃ with 2 Na for Sr in 8 formula units, made neutral, with its cations in a quasi-random order, stress-free: what makes it neutral changes", "perovskite ATiO₃ with 2 Na for A and 2 Ta for Ti in 8 formula units, with its cations in a quasi-random order, stress-free: A changes"], "method": "Plane-wave PAW DFT in VASP 6.6.1 (a patched build, r10), at 0 K and without spin, in a neutral periodic cell, Sr₆Na₂Ti₆Ta₂O₂₄. It has a cutoff of 600 eV, mostly the GW potentials, a correction for Pulay stress, and 8 k-points, moved a quarter of a step off Γ. Its cations' order is the one in that cell whose pair correlations are nearest to a random alloy's. The learned potential PET-MAD searched for distortions from 34 shaken starts, and PBEsol relaxed its lowest 3 minima and went on from the lowest. As the cell repeats, its added Na and Ta atoms form endless rows of sites under 4 Å apart. Each functional relaxed the atoms and the lattice itself, and went on downhill wherever a vibration at Γ was unstable, alone or with a strain, whose stiffness was taken from the learned potential. So only distortions with this cell's period were tried. Each other phase has its own search and relaxations, in a cell and on a k-mesh of its own. HSE06's energies are for the r²SCAN+rVV10 structures, as PBEsol's on a fine k-mesh plus the hybrid's change from it on a coarse one.", "definitions": "A formula unit is that of the undoped host, SrTiO₃, with its share of any added or missing atoms. Energies have no zero-point or thermal part, and no surfaces. A cell's framework is the bonds of the cations on Ti's sites, up to 1.3 times each one's mean length. The cell counts as its phase while it keeps most of the ideal framework's bonds, gains few others, and keeps roughly its shape, so it may be tilted, distorted, or rebuilt around a dopant. Coordinations are Hoppe's effective ones. Other compounds of these elements, which weren't tried, may lie lower.", "known_errors": ["These energies have no check against measurements for such oxides.", "In four cases, finer k-meshes moved these energies by up to 1.5 meV per formula unit (6% of that difference), and HSE06's by up to 4 meV (1% of that one).", "A doped cell is one arrangement, and not an average over them. So the arrangement, and the cell's shape, can decide the sign of a change, and of a trend with the share.", "The learned potential slightly favours polar forms. Of the first 135 cells that were searched again from another seed, two ended lower, by 1 and 4 meV per formula unit. "], "a_formula_unit_could_split_into": {"perovskite SrTiO₃": 0.75, "perovskite NaTaO₃": 0.25}, "its energy over the compounds into which it could split, in meV per formula unit": {"r²SCAN+rVV10": 66.8, "PBEsol": 43.8, "LDA": 58.8, "HSE06": 48.1, "methods_agree_on_the_sign": "yes"}, "each_phase_in_r²SCAN+rVV10": {"perovskite": {"space_group": "Cm", "a_b_c_A": [3.899, 3.91, 3.91], "volume_per_formula_unit_A3": 59.59, "mean_bond_A_and_coordination": {"Na": [2.71, 10.3], "Sr": [2.701, 10.7], "Ti": [1.945, 5.7], "Ta": [1.974, 6.0]}, "framework's_bonds": {"ideal": 48, "lost": 0, "new": 0}, "largest_shift_from_an_ideal_site_A": 0.41, "HSE06_gap_eV": 3.65}, "perovskite SrTiO₃": {"space_group": "Cc", "a_b_c_A": [3.899, 3.899, 3.894], "volume_per_formula_unit_A3": 59.2, "mean_bond_A_and_coordination": {"Sr": [2.743, 11.7], "Ti": [1.949, 5.9]}, "framework's_bonds": {"ideal": 24, "lost": 0, "new": 0}, "largest_shift_from_an_ideal_site_A": 0.13, "HSE06_gap_eV": 3.49}, "perovskite NaTaO₃": {"space_group": "Pnma", "a_b_c_A": [3.866, 3.866, 3.871], "volume_per_formula_unit_A3": 57.84, "mean_bond_A_and_coordination": {"Na": [2.517, 7.7], "Ta": [1.979, 6.0]}, "framework's_bonds": {"ideal": 24, "lost": 0, "new": 0}, "largest_shift_from_an_ideal_site_A": 0.43, "HSE06_gap_eV": 4.28}}, "run_times": ["a search with the learned potential PET-MAD, 3 runs (20 to 40 atoms): 101 to 260 s each on 16 vCPUs (AMD EPYC).", "PBEsol relaxation in VASP, 4 runs (40 atoms): 263 to 449 s each on 32 vCPUs (AMD EPYC, Intel Xeon).", "PBEsol forces on displaced atoms in VASP, 8 runs (40 atoms): 981 to 2,040 s each on 32 vCPUs (AMD EPYC, Intel Xeon).", "r²SCAN+rVV10 relaxation in VASP, 2 runs (40 atoms): 1,194 to 1,285 s each on 32 vCPUs (AMD EPYC).", "PBEsol permittivity and Born charges by perturbation theory in VASP, 2 runs (40 atoms): 1,476 to 1,595 s each on 32 vCPUs (AMD EPYC).", "r²SCAN+rVV10 forces on displaced atoms in VASP, 8 runs (40 atoms): 736 to 1,412 s each on 32 vCPUs (AMD EPYC).", "r²SCAN+rVV10 forces on a crystal that slides across the grid in VASP, 4 runs (20 to 40 atoms): 260 to 2,186 s each on 16 vCPUs (AMD EPYC).", "r²SCAN+rVV10 relaxation under constant forces in VASP, 9 runs (40 atoms): 746 to 1,811 s each on 32 vCPUs (AMD EPYC, Intel Xeon).", "r²SCAN+rVV10 levels on a fine mesh in VASP (40 atoms): 955 s on 32 vCPUs (AMD EPYC).", "PBEsol relaxation under constant forces in VASP, 2 runs (40 atoms): 560 to 1,030 s each on 32 vCPUs (AMD EPYC).", "PBEsol levels on a fine mesh in VASP, 2 runs (40 atoms): 586 to 754 s each on 32 vCPUs (AMD EPYC, Intel Xeon).", "LDA relaxation in VASP (40 atoms): 435 s on 32 vCPUs (AMD EPYC).", "LDA forces on displaced atoms in VASP, 3 runs (40 atoms): 199 to 1,080 s each on 32 vCPUs (AMD EPYC).", "LDA permittivity and Born charges by perturbation theory in VASP (40 atoms): 1,696 s on 32 vCPUs (AMD EPYC).", "LDA relaxation under constant forces in VASP, 2 runs (40 atoms): 689 to 1,003 s each on 32 vCPUs (AMD EPYC).", "LDA levels on a fine mesh in VASP (40 atoms): 844 s on 32 vCPUs (AMD EPYC).", "HSE06 single point in VASP, 3 runs (20 to 40 atoms): 371 to 3,296 s each on 32 vCPUs (AMD EPYC).", "dielectric-dependent hybrid single point in VASP (40 atoms): 1,698 s on 32 vCPUs (AMD EPYC).", "PBEsol relaxation in VASP, 5 runs (20 atoms): 74 to 316 s each on 16 vCPUs (AMD EPYC, Intel Xeon).", "PBEsol forces on displaced atoms in VASP, 4 runs (20 atoms): 404 to 1,289 s each on 16 vCPUs (AMD EPYC, Intel Xeon).", "r²SCAN+rVV10 relaxation in VASP, 3 runs (20 atoms): 293 to 1,237 s each on 16 vCPUs (AMD EPYC).", "PBEsol permittivity and Born charges by perturbation theory in VASP, 2 runs (20 atoms): 524 to 1,308 s each on 16 vCPUs (AMD EPYC).", "r²SCAN+rVV10 forces on displaced atoms in VASP, 6 runs (20 atoms): 590 to 849 s each on 16 vCPUs (AMD EPYC).", "LDA relaxation in VASP, 2 runs (20 atoms): 160 to 856 s each on 16 vCPUs (AMD EPYC).", "LDA forces on displaced atoms in VASP, 3 runs (20 atoms): 135 to 421 s each on 16 vCPUs (AMD EPYC).", "PBEsol levels on a fine mesh in VASP, 2 runs (20 atoms): 158 to 176 s each on 16 vCPUs (AMD EPYC)."]}